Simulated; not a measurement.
{"material": "I4/mmm Ba₄Sb₂O(101) on I-42d CuGaS₂(103)", "family": "junctions of semiconductors and insulators", "design": {"substrate": "CuGaS2", "film": "Ba4Sb2O", "fit": 1}, "method": "One abrupt interface between two stoichiometric slabs in vacuum, at 0 K, with the film strained to the substrate. Indices are on the axes of each space group's standard setting. Each crystal was relaxed beforehand in r²SCAN+rVV10 in VASP. The learned potential PET-MAD ranked its faces and endings, and with D3 chose the arrangement, and but for magnetic metals and some other magnets set the film's thinning and inner displacements and each slab's far face, which DFT holds as they are. r²SCAN+rVV10 in our DFT code (PAW, 480 eV, dipole correction) relaxed up to 6 Å on each side of the interface, and the same atoms of each slab alone, for up to three pairs of endings. The values are those of the pair with the highest work of separation less the cost of its two cuts, which is the potential's less what the bare slabs gain in DFT. Band edges are those of the unstrained bulk crystals in HSE06, plus any spin–orbit shift from r²SCAN in VASP, lined up by the atoms' potentials in each slab's middle, and followed to the interface along any field there.", "check_against_measurements": {"summary": "The valence offsets were compared with published measurements on 103 pairs, whatever face was measured, and the conduction offsets on 40, many of them derived from measured gaps. They were 0.91 and 0.93 eV off (root mean square). Half of the valence offsets were within 0.38 eV, but 19 missed by over 1 eV, and the worst by 3.9 eV. Sorted afterwards, those with a face that is said to be made neutral by a partly filled plane, or with a warning of a field, did no better than predicting no change, and those with a gap of over 6 eV were about 1.2 eV off. The work and the dipole are unchecked. About a fifth of the library was added after this comparison: most of its magnets, ordered alloys and semimetals, every crystal of over 24 atoms, and those with Pr, Nd or a noble gas.", "properties": {"valence offset": {"bar": "missed, with a mean error in a change of 0.92 eV, against a bar of 0.35 and 1.76 for predicting no change", "least_change_taken_as_resolved": "0.95 eV"}, "conduction offset": {"bar": "missed, with a mean error in a change of 0.70 eV, against a bar of 0.35 and 1.42 for predicting no change", "least_change_taken_as_resolved": "0.95 eV"}}}, "known_limit": "Our DFT code often warns that a k-mesh, which is shifted off Γ, lacks the crystal's symmetry. For 107 bulk crystals with that warning, the HSE06 gaps were within 0.1 eV of VASP's. Its effect on the slabs is untested.", "warnings": ["Nothing tests how far the two crystals would react in time, or whether this interface could be grown. Other faces, endings or oxygen contents can give very different values."], "substrate": {"formula": "CuGaS2", "space_group": "I-42d", "lattice_lengths_A": [5.306, 5.306, 10.462], "face": "(103)", "cells_in_the_ending": 1, "outer_planes_before_relaxing": "S, Ga at 0.4 Å, S at 0.7 Å, Ga at 1.1 Å", "on_the_relaxed_bare_face": "each element's outermost atom lies at a depth of 0.0 Å for S, 1.0 Å for Ga and 1.9 Å for Cu", "hse06_gap_eV": 2.18, "r2scan_rvv10_gap_without_spin_orbit_coupling_eV": 1.28, "spin_orbit_coupling_included": true, "bare_ionisation_energy_eV": 6.55, "bare_electron_affinity_eV": 4.37}, "film": {"formula": "Ba4Sb2O", "space_group": "I4/mmm", "lattice_lengths_A": [5.251, 5.251, 18.231], "face": "(101)", "cells_in_the_ending": 1, "outer_planes_before_relaxing": "BaO, Ba at 0.9 Å, Sb at 1.8 Å, Ba at 2.5 Å", "on_the_relaxed_bare_face": "each element's outermost atom lies at a depth of 0.0 Å for Ba, 0.2 Å for O and 1.9 Å for Sb", "note": "The lattice lengths are the unstrained crystal's, and the bare levels the strained film's.", "hse06_gap_eV": 0.96, "r2scan_rvv10_gap_without_spin_orbit_coupling_eV": 0.91, "spin_orbit_coupling_included": true, "bare_ionisation_energy_eV": 2.13, "bare_electron_affinity_eV": 1.18}, "fit": "1 cell of Ba₄Sb₂O(101) on 1 of CuGaS₂(103), with [010] along [010], in 50.5 Å² and 99 atoms; the film is strained by +1.0% and +0.4% in the plane and −0.3% along its normal", "values": {"valence_offset_eV": 0.91, "conduction_offset_eV": -0.32, "work_of_separation_J_per_m2": 1.49, "shortest_distance_across_A": 1.9, "interface_dipole_eV": -3.52, "alignment": "straddling (type I), with the lower conduction edge in Ba₄Sb₂O and the higher valence edge in Ba₄Sb₂O"}, "standard_errors": {}, "definitions": {"valence_offset_eV": "The film's valence edge less the substrate's.", "conduction_offset_eV": "The film's conduction edge less the substrate's.", "work_of_separation_J_per_m2": "The energy to part the interface into two relaxed slabs, with the film still strained.", "shortest_distance_across_A": "The shortest distance between an atom of the substrate and one of the film.", "interface_dipole_eV": "How far joining raises the film's levels against the substrate's, from where a common vacuum level puts them."}, "search": ["the learned potential PET-MAD, with D3's dispersion, relaxed 64 placings of 4 pairs of endings, and has a work of separation of 1.47 J/m² for this one", "CuGaS₂ ends, before relaxing and in one cell of its face, in S, Ga at 0.4 Å, S at 0.7 Å, Ga at 1.1 Å", "Ba₄Sb₂O ends, before relaxing and in one cell of its face, in BaO, Ba at 0.9 Å, Sb at 1.8 Å, Ba at 2.5 Å"], "other_endings": ["in the same DFT with CuGaS₂ ending in Cu, S at 0.4 Å, Cu at 0.7 Å, S at 1.1 Å and Ba₄Sb₂O ending in Ba, Sb at 1.0 Å, Ba at 1.7 Å, Sb at 2.4 Å, which ranks 0.08 J/m² behind: valence offset +0.76 eV, conduction offset −0.47 eV, dipole −2.67 eV and work of separation 1.41 J/m², with a bare ionisation energy of 6.14 eV for CuGaS₂, a bare ionisation energy of 2.72 eV for Ba₄Sb₂O and Sb–Cu nearest across (its joined cell's furthest atom, of Cu, moved 0.91 Å)", "in the same DFT with Ba₄Sb₂O ending in Ba, Sb at 1.0 Å, Ba at 1.7 Å, Sb at 2.4 Å, which ranks 0.25 J/m² behind: valence offset +1.28 eV, conduction offset +0.05 eV, dipole −2.56 eV and work of separation 1.24 J/m², with a bare ionisation energy of 2.72 eV for Ba₄Sb₂O and Sb–Ga nearest across (its joined cell's furthest atom, of Ga, moved 0.74 Å)"], "bonding": "shortest distance across 1.90 Å (O–Ga, the film's atom first); contacts within 1.17 times their covalent radii and 0.7 Å of both atoms' shortest: O–Ga 2.0 per nm² at 1.90 Å, Sb–Ga 2.0 per nm² at 2.69 Å, Ba–S 15.8 per nm² at 2.97–3.60 Å, Ba–Cu 2.0 per nm² at 3.44 Å", "structure": {"cell_A": [[5.306, 0.0, 0.0], [-2.653, 9.524, 0.0], [0.0, 0.0, 60.48]], "symbols": "Cu S Cu S Ga S Ga S Cu S Cu S Ga S Ga S Cu S Cu S Ga S Ga S Cu S Cu S Ga S Ga S Cu S Cu S Ga S Ga S Cu S Cu S Ga S Ga S Cu S Cu S Ga S Ga S Cu S Cu S Ga S Ga S Ba Sb Ba Sb Ba Ba O Ba Sb Ba Sb Ba Ba O Ba Sb Ba Sb Ba Ba O Ba Sb Ba Sb Ba Ba O Ba Sb Ba Sb Ba Ba O", "substrate_atoms": 64, "positions_from_the_learned_potential_A": [[2.53, 0.66, 7.42], [-1.63, 8.85, 6.79], [-0.43, 7.23, 7.82], [-1.42, 5.26, 7.41], [-0.41, 3.71, 8.5], [4.03, 1.62, 8.58], [2.72, 9.22, 8.77], [1.33, 7.41, 9.2], [2.85, 5.6, 9.41], [1.33, 3.84, 9.94], [2.58, 1.97, 10.34], [1.31, 0.11, 10.69], [0.02, 7.83, 11.02], [-1.34, 6.01, 11.39], [0.0, 4.2, 11.79], [3.98, 2.36, 12.14], [-0.0, 0.53, 12.5], [1.33, 8.23, 12.86], [2.65, 6.4, 13.23], [1.33, 4.58, 13.59], [2.65, 2.75, 13.96], [1.32, 0.92, 14.32], [-0.0, 8.62, 14.69], [-1.33, 6.79, 15.05], [0.0, 4.97, 15.41], [3.98, 3.14, 15.78], [-0.0, 1.31, 16.14], [1.33, 9.01, 16.51], [2.65, 7.18, 16.87], [1.32, 5.36, 17.24], [2.65, 3.53, 17.6], [1.33, 1.7, 17.96], [-0.0, 9.4, 18.33], [-1.32, 7.57, 18.69], [-0.0, 5.75, 19.06], [3.98, 3.92, 19.42], [-0.0, 2.09, 19.79], [3.98, 0.27, 20.15], [2.65, 7.96, 20.51], [1.33, 6.13, 20.88], [2.65, 4.31, 21.24], [1.33, 2.48, 21.61], [2.65, 0.66, 21.97], [-1.33, 8.36, 22.34], [0.0, 6.53, 22.7], [3.98, 4.7, 23.06], [-0.0, 2.87, 23.43], [3.98, 1.04, 23.79], [2.6, 8.72, 24.1], [1.34, 6.87, 24.5], [2.7, 5.07, 24.94], [1.36, 3.25, 25.26], [2.71, 1.43, 25.68], [-1.37, 9.17, 25.9], [-0.08, 7.36, 26.21], [-1.29, 5.45, 26.82], [-0.0, 3.57, 27.05], [4.06, 1.74, 27.51], [0.25, 0.01, 27.93], [1.34, 7.73, 27.9], [2.29, 5.74, 28.37], [1.33, 3.77, 28.9], [2.88, 2.08, 29.54], [1.69, 0.13, 29.69], [-0.85, 4.7, 53.69], [4.46, 1.6, 52.79], [-0.84, 8.86, 52.68], [1.8, 6.19, 51.99], [1.81, 2.91, 50.68], [1.81, 9.22, 49.98], [-0.84, 8.96, 50.09], [-0.84, 6.37, 49.22], [4.46, 2.88, 48.17], [1.81, 0.47, 47.48], [1.82, 7.58, 46.78], [1.81, 4.23, 45.82], [4.46, 1.2, 44.96], [1.81, 1.2, 44.96], [-0.84, 7.69, 44.11], [-0.85, 4.34, 43.14], [1.81, 1.93, 42.45], [1.82, 9.04, 41.75], [1.81, 5.69, 40.79], [4.46, 2.66, 39.93], [1.81, 2.66, 39.93], [-0.84, 9.15, 39.07], [-0.85, 5.8, 38.11], [1.81, 3.39, 37.41], [4.47, 0.98, 36.72], [1.81, 7.15, 35.75], [-0.84, 4.12, 34.9], [1.81, 4.12, 34.9], [1.79, 1.12, 34.1], [-0.78, 7.27, 33.33], [1.85, 4.82, 32.3], [4.29, 2.6, 31.77], [1.89, 8.76, 31.11], [-0.42, 6.2, 30.05], [2.46, 6.31, 30.16]], "relaxed_positions_A": [[2.53, 0.66, 7.42], [-1.63, 8.85, 6.79], [-0.43, 7.23, 7.82], [-1.42, 5.26, 7.41], [-0.41, 3.71, 8.5], [4.03, 1.62, 8.58], [2.72, 9.22, 8.77], [1.33, 7.41, 9.2], [2.85, 5.6, 9.41], [1.33, 3.84, 9.94], [2.58, 1.97, 10.34], [1.31, 0.11, 10.69], [0.02, 7.83, 11.02], [-1.34, 6.01, 11.39], [0.0, 4.2, 11.79], [3.98, 2.36, 12.14], [0.0, 0.53, 12.5], [1.33, 8.23, 12.86], [2.65, 6.4, 13.23], [1.33, 4.58, 13.59], [2.65, 2.75, 13.96], [1.32, 0.92, 14.32], [0.0, 8.62, 14.69], [-1.33, 6.79, 15.05], [0.0, 4.97, 15.41], [3.98, 3.14, 15.78], [0.0, 1.31, 16.14], [1.33, 9.01, 16.51], [2.65, 7.18, 16.87], [1.32, 5.36, 17.24], [2.65, 3.53, 17.6], [1.33, 1.7, 17.96], [0.0, 9.4, 18.33], [-1.32, 7.57, 18.69], [0.0, 5.75, 19.06], [3.98, 3.92, 19.42], [0.0, 2.09, 19.79], [3.98, 0.27, 20.15], [2.65, 7.96, 20.51], [1.33, 6.13, 20.88], [2.65, 4.31, 21.24], [1.33, 2.48, 21.61], [2.65, 0.66, 21.97], [-1.33, 8.36, 22.34], [0.0, 6.53, 22.7], [3.98, 4.7, 23.06], [0.0, 2.87, 23.43], [3.98, 1.04, 23.79], [2.6, 8.72, 24.11], [1.33, 6.87, 24.5], [2.7, 5.07, 24.93], [1.35, 3.25, 25.26], [2.71, 1.43, 25.68], [-1.36, 9.17, 25.9], [-0.08, 7.35, 26.23], [-1.3, 5.45, 26.81], [-0.01, 3.56, 27.07], [4.04, 1.74, 27.51], [0.24, 0.02, 27.91], [1.34, 7.73, 27.92], [2.31, 5.74, 28.38], [1.32, 3.78, 28.9], [2.86, 2.09, 29.53], [1.68, 0.13, 29.68], [-0.85, 4.7, 53.69], [4.47, 1.6, 52.8], [-0.84, 8.86, 52.69], [1.81, 6.19, 52.0], [1.81, 2.91, 50.69], [1.82, 9.22, 49.98], [-0.84, 8.96, 50.09], [-0.83, 6.37, 49.23], [4.46, 2.88, 48.18], [1.81, 0.47, 47.49], [1.82, 7.58, 46.79], [1.81, 4.23, 45.83], [4.47, 1.2, 44.97], [1.81, 1.2, 44.97], [-0.83, 7.69, 44.11], [-0.84, 4.34, 43.15], [1.81, 1.93, 42.45], [1.82, 9.04, 41.76], [1.81, 5.69, 40.79], [4.47, 2.66, 39.94], [1.81, 2.66, 39.94], [-0.83, 9.15, 39.08], [-0.84, 5.8, 38.12], [1.81, 3.38, 37.42], [4.47, 0.98, 36.73], [1.81, 7.15, 35.76], [-0.84, 4.12, 34.91], [1.81, 4.12, 34.91], [1.8, 1.15, 34.13], [-0.79, 7.29, 33.34], [1.85, 4.83, 32.31], [4.3, 2.61, 31.74], [1.89, 8.76, 31.1], [-0.41, 6.22, 30.06], [2.49, 6.3, 30.18]], "largest_force_eV_per_A": 0.017}, "run_times": ["structure search with the learned potential PET-MAD and D3 (99 atoms): 218 s on 16 vCPUs (Intel Xeon).", "r²SCAN+rVV10 potentials and edges of a bulk crystal in our DFT code, 2 runs (7 to 8 atoms): 7 s each on 16 vCPUs (AMD EPYC).", "HSE06 band edges of a bulk crystal in our DFT code, 2 runs (7 to 8 atoms): 7 to 11 s each on 16 vCPUs (AMD EPYC).", "r²SCAN+rVV10 relaxation of a slab in our DFT code, 7 runs (35 to 99 atoms): 41 to 463 s each on 16 vCPUs (AMD EPYC).", "r²SCAN+rVV10 single point of a slab in our DFT code, 7 runs (35 to 99 atoms): 20 to 190 s each on 16 vCPUs (AMD EPYC, Intel Xeon)."]}